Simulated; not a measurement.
{"formula": "Y2Ni4GaSn3", "space_group": "P-4m2", "property": "orbital make-up of the electronic states", "method": {"name": "r²SCAN, with Löwdin's projections of the states", "program": "our DFT code", "known_error": "In our tests on 61 crystals, our DFT code and VASP agreed within 0.05 eV on a centre and 1 point on a share nine times in ten, but another choice of orbitals often changes a share by 10 to 60% of itself, and typically moves a centre by 0.1 eV, or by 0.3 for an early metal's d and 0.7 for a metal's p."}, "notes": ["Our DFT code projects the states on free atoms' orbitals, made orthogonal by Löwdin's method, and our own script averages over energy, so counts and shares are approximate.", "A shell's centre is the mean energy of the middle 80% of its filled states, over all its element's atoms, and its marks are the means around their 10% and 90% points. Its count includes its share of the bonds, so a formally empty shell has one too.", "Energies are from the Fermi level, and states are counted down to −12 eV, or −17 for Y 4d, Ga 4s, Ga 4p, Sn 5s and Sn 5p. A shell may have gaps between its marks, so its centre is a mean and needn't be a level. Weight in a distant band can pull a mark far out, and the centre too.", "Densities of states are of both spins, and are converged to about 5%, except beside narrow peaks and in dips. Those at the Fermi level are averaged over about 0.1 eV, so beside a steep edge they take in its tail.", "The rest of the states lies in shells that aren't named, such as most elements' outer s, or in no orbital, as between the atoms. Most metals' empty p shells aren't projected on, so their neighbours' counts and shares take in part of that weight.", "The d shell of Y is wide enough to take in part of the neighbours' states, so its weight in the filled states and at the Fermi level can be too high.", "These states are calculated without spin–orbit coupling, which would split Sn 5p."], "values": {"filled_shells": {"Y 4d": {"electrons_per_atom": 2.1, "centre_eV": -2.37, "lower_mark_eV": -6.9, "upper_mark_eV": -0.3}, "Ni 3d": {"electrons_per_atom": 8.9, "centre_eV": -1.83, "lower_mark_eV": -3.0, "upper_mark_eV": -0.9}, "Ga 4s": {"electrons_per_atom": 1.2, "centre_eV": -6.65, "lower_mark_eV": -9.8, "upper_mark_eV": -2.7}, "Ga 4p": {"electrons_per_atom": 2.4, "centre_eV": -3.26, "lower_mark_eV": -8.1, "upper_mark_eV": -0.6}, "Sn 5s": {"electrons_per_atom": 1.4, "centre_eV": -8.02, "lower_mark_eV": -9.7, "upper_mark_eV": -4.0}, "Sn 5p": {"electrons_per_atom": 3.0, "centre_eV": -3.15, "lower_mark_eV": -5.6, "upper_mark_eV": -0.8}}, "states_at_the_fermi_level_per_eV_per_atom": 0.59, "mean_states_per_eV_per_atom_in_ranges_from_the_fermi_level": {"−1.5 to 0 eV": 0.99, "−0.3 to 0 eV": 0.66, "0 to 0.3 eV": 0.52, "0 to 1.5 eV": 0.39}, "shares_at_the_fermi_level_percent": {"Ni 3d": 43, "Y 4d": 25, "Sn 5p": 19, "Ga 4p": 6, "Sn 5s": 1, "Ga 4s": 1, "the rest": 6}, "states_at_the_fermi_level_per_eV_per_atom_of_its_element": {"Y 4d": 0.73, "Ni 3d": 0.63, "Ga 4s": 0.033, "Ga 4p": 0.35, "Sn 5s": 0.025, "Sn 5p": 0.38}}, "structure": {"cell": {"a": 4.233, "c": 10.212}, "sites": [["Y", "2g", 0, 0.5, 0.2523], ["Ni", "1a", 0, 0, 0], ["Ni", "1b", 0.5, 0.5, 0], ["Ni", "2g", 0, 0.5, 0.6264], ["Ga", "1c", 0.5, 0.5, 0.5], ["Sn", "1d", 0, 0, 0.5], ["Sn", "2g", 0, 0.5, 0.8676]], "relaxed_in": "r²SCAN", "starting_structure": "a guess, made by putting other elements into a known structure and scaling its cell"}, "ground_state": {"method": "r²SCAN", "program": "our DFT code", "energy_above_hull_meV_per_atom": 24, "magnetic_order": "none"}, "notes_on_the_results": {"notes": ["Within 1.5 eV of the Fermi level the density of states, per eV and atom and averaged over about 0.1 eV, is highest (2.50) at the lower end of that range. Within 1.5 eV of the Fermi level it is lowest (0.28) at the upper end of that range."]}, "run_times": {"this_property": ["Our DFT code, r²SCAN single point with density of states (10 atoms, 324 k-points, 1,792-point k-mesh for the density of states): 32 s on 16 vCPUs (AMD EPYC)."]}}